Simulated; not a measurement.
{"formula": "BaLa3Al2", "space_group": "Pmc2_1", "property": "plasma frequency and Fermi velocity", "method": {"name": "r²SCAN", "program": "The DFT code and BoltzTraP2 26.3.1", "known_error": "In our tests on 28 metals, its plasma frequencies missed the measured ones by 13% in the median and were mostly too high, most of all in the magnets Fe and FeSn, at 1.7 and 2.6 times the measured."}, "notes": ["BoltzTraP2 interpolated the bands from 105 irreducible k-points. The sums over the Fermi surface are at 300 K, without spin–orbit coupling. The plasma frequency is Drude's, unscreened. All electrons are taken to have one mean free path λ, which isn't calculated. Correlations that make electrons heavier are left out."], "values": {"plasma_frequency_eV": 1.86, "rms_fermi_velocity_1e5_m_per_s": 2.17, "resistivity_times_mean_free_path_1e-16_ohm_m2": 33.2, "lowest_plasma_frequency_eV": 1.45, "highest_plasma_frequency_eV": 2.16, "resistivity_times_mean_free_path_along_best_axis_1e-16_ohm_m2": 25.1, "resistivity_times_mean_free_path_along_worst_axis_1e-16_ohm_m2": 47.6}, "structure": {"cell": {"a": 5.528, "b": 10.014, "c": 7.054}, "sites": [["Ba", "2a", 0, 0.0486, 0], ["La", "2a", 0, 0.3343, 0.2879], ["La", "2b", 0.5, 0.1731, 0.7167], ["La", "2b", 0.5, 0.4546, -0.002], ["Al", "2a", 0, 0.35, 0.7698], ["Al", "2b", 0.5, 0.1669, 0.2415]], "relaxed_in": "r²SCAN", "starting_structure": "a guess, made by putting other elements into a known structure and scaling its cell"}, "ground_state": {"method": "r²SCAN", "program": "dft", "energy_above_hull_meV_per_atom": 94, "magnetic_order": "none"}, "notes_on_the_results": {"notes": ["The plasma frequency is 2.16 eV along c, 1.91 along b and 1.45 along a, with a root mean square of 1.86. On their own k-mesh, these sums have 0.92 states per eV and atom at the Fermi level.", "The resistivity times λ is 25.1 × 10⁻¹⁶ Ω m² along c, 34.0 along b and 47.6 along a, with a harmonic mean of 33.2."]}, "run_times": {"this_property": ["r²SCAN single point with band energies, 3 runs (12 atoms, 120 k-points): from 16 s (bands at 105 k-points) to 82 s (bands at 320 k-points) on 16 vCPUs (AMD EPYC), summing to 2.0 min.", "BoltzTraP2, band interpolation and Boltzmann transport, 2 runs (12 atoms, 9 bands): 3 s (48 irreducible k-points) and 4 s (105 irreducible k-points) on 4 vCPUs (AMD EPYC).", "Together these used 32 vCPU-minutes."]}}